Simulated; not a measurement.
{"property": "wetting of a surface by a metal: the energies of its first pseudomorphic layers", "metal": "W", "substrate": "Au(111)", "series": ["Whole layers on Au(111), by the metal", "Whole layers of W, by the substrate"], "slab": "The slab was cut from the bulk crystal, and its lowest 2 atoms are held. Its cell has 8 atoms.", "method": "Plane-wave PAW DFT, with a dipole correction, a 17×17 k-mesh and 0.15 eV of Gaussian smearing, from which the energies are extrapolated to none. r²SCAN+rVV10 (cutoff 450 eV) chose the structures. PBEsol (420 eV), rev-vdW-DF2 (420 eV) and RPBE (420 eV) relaxed those again wherever they give a value, with no wider search. Each of these has its own lattice constant. In the DFT code each final energy had a search for lower electronic states with collinear spins, which doesn't try every magnetic order. There is no spin–orbit, zero-point or thermal term, and no vibrations were calculated. The free atom is in each method's lowest state, which needn't be the real atom's.", "search": "Each layer has one atom in the face's smallest cell. It was relaxed from each deep hollow of the best stack so far. Each method then relaxed the best again from a shifted start with no symmetry, while the other places may be saddles. The buried layer began as the first, with its atom and the substrate's top one swapped. The face's smallest cell allows nothing with a longer period, such as a slightly denser or looser layer, a dislocation, a ripple, or an alloy or antiferromagnetic order within a layer, any of which could lie lower. The clean face is unreconstructed too, which favours wetting where the real one reconstructs.", "definitions": "A layer's energy is the best stack's with it less the best without it, for each atom, over the unstrained bulk metal. If the first is negative, a whole layer is lower than large islands on this bare surface, so the metal wets it in equilibrium. If it's positive, this pseudomorphic layer alone doesn't wet.", "known_errors": "This method missed our own mark against measurements. In r²SCAN+rVV10 the first layer's sign gave the observed growth in 29 of 35 pairs, and wrongly said 'wets' in 1 and 'does not wet' in 5, while guessing that metals alone are wetted gets 29. Most of the latter misses are cobalt's. Real growth needn't be in equilibrium, and no nitride or carbide was among those pairs. On twelve of their own faces, metals' layers, which should be zero, were within 0.04 eV of it (about 1% of their cohesive energies). The smallest cell can hold a layer that isn't stable. Growing a stack layer by layer can miss a lower one. ", "layers'_energies_over_the_bulk_metal_eV": {"layer 1": {"r²SCAN+rVV10": 1.95, "PBEsol": 1.78, "rev-vdW-DF2": 1.82, "RPBE": 1.96}, "layer 2": {"r²SCAN+rVV10": -0.05, "PBEsol": -0.01, "rev-vdW-DF2": -0.08, "RPBE": -0.19}, "layer 3": {"r²SCAN+rVV10": 0.46, "PBEsol": 0.41, "rev-vdW-DF2": 0.44, "RPBE": 0.49}}, "agreement_on_the_sign": {"layer 1": "all 4 methods agree", "layer 2": "too close to tell, as a value is within 0.04 eV of zero", "layer 3": "all 4 methods agree"}, "first_layer's_change_of_the_surface_energy_J_per_m2": {"r²SCAN+rVV10": 4.29, "PBEsol": 3.94, "rev-vdW-DF2": 3.94, "RPBE": 4.12}, "first_layer's_binding_against_free_atoms_eV": {"r²SCAN+rVV10": 6.4, "PBEsol": 7.37, "rev-vdW-DF2": 6.91, "RPBE": 5.69}, "first_layer_buried_under_the_substrate's_top_layer_over_lying_on_it_eV": {"r²SCAN+rVV10": -0.78, "PBEsol": -0.81, "rev-vdW-DF2": -0.81, "RPBE": -0.86}, "free_atom's_unpaired_electrons": {"r²SCAN+rVV10": 6.0, "PBEsol": 6.0, "rev-vdW-DF2": 6.0, "RPBE": 6.0}, "bulk_metal_cohesive_energy_eV": {"r²SCAN+rVV10": 8.35, "PBEsol": 9.14, "rev-vdW-DF2": 8.73, "RPBE": 7.65}, "in_r²SCAN+rVV10": {"surface_cell_ang": [[2.9, 0.0], [1.45, 2.511]], "bulk_metal": "bcc, with a = 3.162 Å", "principal_strains_of_the_layers_percent": {"against its own bcc (110)": [12.3, -8.3], "against fcc (111) at the same volume per atom": [2.9, 2.9]}, "clean_slab": {"work_function_eV": 5.26}, "with 1 layer": {"neighbours_beneath_from_the_first_layer_up": ["3 Au at 2.79 Å, and straight above Au at a depth of 6.99 Å"], "top_layer's_other_places_over_this_one_eV": {"3 Au at 2.80 Å, and straight above Au at a depth of 4.64 Å": 0.03}, "bader_charges_from_the_first_layer_up_e": [0.33], "Hirshfeld_moments_from_the_first_layer_up_muB": [0.0], "top_layer's_d_band_centre_within_-10_to_8_eV_of_the_Fermi_level_eV": 0.02, "work_function_eV": 5.77, "atoms_ang": ["Au 1.450 0.837 2.000", "Au 2.900 1.674 4.368", "Au 0.000 0.000 6.729", "Au 1.450 0.838 9.103", "Au 2.900 1.675 11.475", "Au 0.000 0.002 13.851", "Au 1.450 0.839 16.235", "Au 2.900 1.676 18.616", "W 4.349 2.513 20.843"]}, "with 2 layers": {"neighbours_beneath_from_the_first_layer_up": ["1 Au at 2.83 Å and 2 Au at 2.88 Å, and straight above Au at a depth of 7.08 Å", "2 W at 2.50 Å"], "bader_charges_from_the_first_layer_up_e": [0.33, -0.03], "Hirshfeld_moments_from_the_first_layer_up_muB": [0.0, 0.0], "top_layer's_d_band_centre_within_-10_to_8_eV_of_the_Fermi_level_eV": 0.15, "work_function_eV": 4.56, "atoms_ang": ["Au 1.450 0.837 2.000", "Au 2.900 1.674 4.368", "Au -0.003 0.004 6.730", "Au 1.446 0.846 9.106", "Au 2.895 1.688 11.480", "Au -0.002 0.019 13.857", "Au 1.452 0.861 16.239", "Au 2.916 1.708 18.618", "W 4.319 2.518 20.938", "W 6.510 3.783 22.974"]}, "with 3 layers": {"neighbours_beneath_from_the_first_layer_up": ["3 Au at 2.82 Å, and straight above Au at a depth of 7.03 Å", "2 W at 2.65 Å", "2 W at 2.58 Å, and straight above W at a depth of 4.34 Å"], "bader_charges_from_the_first_layer_up_e": [0.31, 0.06, -0.04], "Hirshfeld_moments_from_the_first_layer_up_muB": [0.0, 0.0, 0.0], "top_layer's_d_band_centre_within_-10_to_8_eV_of_the_Fermi_level_eV": 0.09, "work_function_eV": 4.77, "atoms_ang": ["Au 1.450 0.837 2.000", "Au 2.900 1.674 4.368", "Au -0.003 0.002 6.729", "Au 1.442 0.841 9.104", "Au 2.889 1.680 11.477", "Au -0.013 0.009 13.853", "Au 1.432 0.847 16.238", "Au 2.890 1.691 18.614", "W 4.336 2.527 20.887", "W 6.586 3.826 23.102", "W 8.813 5.112 25.231"]}, "with the buried layer": {"top_atoms_ang": ["Au -0.001 0.000 13.867", "Au 1.449 0.837 16.240", "W 2.899 1.674 18.470", "Au 5.798 3.348 20.732"]}}, "run_times": ["r²SCAN+rVV10 relaxation of a bulk metal in the DFT code, 2 runs (1 atoms): 8 to 9 s each on 8 vCPUs (AMD EPYC).", "r²SCAN+rVV10 relaxation of a clean slab (8 atoms): 70 s on 16 vCPUs (AMD EPYC).", "r²SCAN+rVV10 relaxation of whole layers, with the search for lower states, in the DFT code, 7 runs (9 to 11 atoms): 127 to 417 s each on 8 vCPUs (AMD EPYC).", "r²SCAN+rVV10 relaxation of whole layers from a shifted start, with no symmetry, in the DFT code, 4 runs (9 to 11 atoms): 55 to 178 s each on 8 vCPUs (AMD EPYC).", "PBEsol relaxation of a bulk metal in the DFT code, 2 runs (1 atoms): 7 to 8 s each on 8 vCPUs (AMD EPYC).", "PBEsol relaxation of a clean slab (8 atoms): 6 s on 16 vCPUs (AMD EPYC).", "PBEsol relaxation of whole layers, with the search for lower states, in the DFT code, 4 runs (9 to 11 atoms): 78 to 125 s each on 8 vCPUs (AMD EPYC).", "PBEsol relaxation of whole layers from a shifted start, with no symmetry, in the DFT code, 4 runs (9 to 11 atoms): 41 to 147 s each on 8 vCPUs (AMD EPYC).", "rev-vdW-DF2 relaxation of a bulk metal in the DFT code, 2 runs (1 atoms): 7 to 12 s each on 8 vCPUs (AMD EPYC).", "rev-vdW-DF2 relaxation of a clean slab (8 atoms): 6 s on 16 vCPUs (AMD EPYC).", "rev-vdW-DF2 relaxation of whole layers, with the search for lower states, in the DFT code, 4 runs (9 to 11 atoms): 100 to 209 s each on 8 vCPUs (AMD EPYC).", "rev-vdW-DF2 relaxation of whole layers from a shifted start, with no symmetry, in the DFT code, 4 runs (9 to 11 atoms): 40 to 170 s each on 8 vCPUs (AMD EPYC).", "RPBE relaxation of a bulk metal in the DFT code, 2 runs (1 atoms): 7 s each on 8 vCPUs (AMD EPYC).", "RPBE relaxation of a clean slab (8 atoms): 7 s on 16 vCPUs (AMD EPYC).", "RPBE relaxation of whole layers, with the search for lower states, in the DFT code, 4 runs (9 to 11 atoms): 69 to 200 s each on 8 vCPUs (AMD EPYC).", "RPBE relaxation of whole layers from a shifted start, with no symmetry, in the DFT code, 4 runs (9 to 11 atoms): 34 to 141 s each on 8 vCPUs (AMD EPYC).", "r²SCAN+rVV10 single point of a clean slab, with the search for lower states, in the DFT code (8 atoms): 63 s on 16 vCPUs (AMD EPYC).", "r²SCAN+rVV10 states of a free atom in the DFT code (1 atoms): 31 s on 8 vCPUs (AMD EPYC).", "PBEsol single point of a clean slab, with the search for lower states, in the DFT code (8 atoms): 35 s on 16 vCPUs (AMD EPYC).", "PBEsol states of a free atom in the DFT code (1 atoms): 13 s on 8 vCPUs (AMD EPYC).", "rev-vdW-DF2 single point of a clean slab, with the search for lower states, in the DFT code (8 atoms): 36 s on 16 vCPUs (AMD EPYC).", "rev-vdW-DF2 states of a free atom in the DFT code (1 atoms): 30 s on 8 vCPUs (AMD EPYC).", "RPBE single point of a clean slab, with the search for lower states, in the DFT code (8 atoms): 32 s on 16 vCPUs (AMD EPYC).", "RPBE states of a free atom in the DFT code (1 atoms): 13 s on 8 vCPUs (AMD EPYC)."]}